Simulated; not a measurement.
{"material": "Fm-3m Co₂FeAl(110) on R3c BiFeO₃(11-20)", "family": "metals on semiconductors and insulators", "design": {"substrate": "BiFeO3", "film": "Co2FeAl", "fit": 1}, "method": "One abrupt interface between two stoichiometric slabs in vacuum, at 0 K, with the film strained to the substrate. Indices are on the axes of each space group's standard setting. Each crystal was relaxed beforehand in r²SCAN+rVV10 in VASP. The learned potential PET-MAD ranked its faces and endings, and with D3 chose the arrangement, and but for magnetic metals and some other magnets set the film's thinning and inner displacements and each slab's far face, which DFT holds as they are. r²SCAN+rVV10 in our DFT code (PAW, 480 eV, dipole correction) relaxed up to 6 Å on each side of the interface, and the same atoms of each slab alone, for up to three pairs of endings. The values are those of the pair with the highest work of separation less the cost of its two cuts, which is the potential's less what the bare slabs gain in DFT. Band edges are those of the unstrained bulk crystals in HSE06, plus any spin–orbit shift from r²SCAN in VASP, lined up by the atoms' potentials in each slab's middle, and followed to the interface along any field there.", "check_against_measurements": {"summary": "The barriers were compared with published measurements on 249 pairs, whatever face was measured and with a pair's two barriers related by its measured gap, and were 0.45 eV off for electrons and 0.53 for holes (root mean square), with the largest misses on wide gaps. Their differences between two substrates under one metal beat predicting none, though for electrons only narrowly without the gaps of over 5 eV, but those between two metals on one substrate didn't: they were 0.44 eV off against 0.38, though 70% of those measured at 0.2 eV or more had the right sign. The works were compared with those of 62 pairs, mostly from liquid drops on ceramics or glass and then raised by 28% (the median by which the solid metals' calculated surface energies exceed their liquids' measured surface tensions), and were 0.76 J/m² too high on average, most of all on nitrides, SiC and diamond, and their differences were worse than predicting none (1.04 against 0.54 J/m²). The dipole is unchecked. Where two metals' barriers were calculated to differ by 0.65 eV or more, the measured difference was typically a third of that, so a ranking of metals is the calculation's, and may not hold in real contacts. The 25 electron barriers that were calculated at 0.6 eV or less, with 1.5 eV or more for holes, were 0.5 eV too low on average. About a fifth of the library was added after this comparison: most of its magnets, ordered alloys and semimetals, every crystal of over 24 atoms, and those with Pr, Nd or a noble gas. Eleven electron barriers with those metals, seven of them Cr's, were then 0.77 eV off, or 0.43 without Cr on BN, which was 2.2 eV too low. Three more were stopped unfinished.", "properties": {"electron barrier": {"bar": "missed, with an error in a change of substrate of 0.63 eV, against a bar of 0.40 and 1.31 for predicting no change", "least_change_taken_as_resolved": "0.65 eV"}, "hole barrier": {"bar": "missed, with an error in a change of substrate of 0.80 eV, against a bar of 0.40 and 1.71 for predicting no change", "least_change_taken_as_resolved": "0.8 eV"}}, "failed": {"a barrier's change between two metals on one substrate": "an error of 0.44 eV, against a bar of 0.40 and 0.38 for predicting no change", "work of separation": "an error in a change of 1.04 J/m², against a bar of 0.45 and 0.54 for predicting no change"}}, "known_limit": "Against measurements of liquid metals on crystals with a gap, this method's works of separation did worse than predicting no change. They are those of ideal, clean faces, and can be many times the measured ones, above all on diamond, SiC and nitrides. Our DFT code often warns that a k-mesh, which is shifted off Γ, lacks the crystal's symmetry. For 107 bulk crystals with that warning, the HSE06 gaps were within 0.1 eV of VASP's. Its effect on the slabs is untested.", "warnings": ["HSE06 can miss a magnet's gap by over 1 eV. It makes those of iron(III)'s and chromium(III)'s oxides too wide, and those of manganese(II)'s compounds too narrow.", "Only one relative direction of the two magnets' spins was tried.", "Nothing tests how far the two crystals would react in time, or whether this interface could be grown. Other faces, endings or oxygen contents can give very different values."], "caution": "Some of these results are doubtful; see the notes after them.", "substrate": {"formula": "BiFeO3", "space_group": "R3c", "lattice_lengths_A": [5.558, 5.558, 13.717], "face": "(11-20)", "cells_in_the_ending": 1, "outer_planes_before_relaxing": "O, O at 0.4 Å, O at 1.3 Å, Bi₂Fe₂ at 1.7 Å (the cut goes through a plane of O₂, and leaves it partly filled, with O)", "on_the_relaxed_bare_face": "each element's outermost atom lies at a depth of 0.0 Å for O, 0.7 Å for Bi and 1.3 Å for Fe", "space_group_note": "The group is that without the spins. The cell was relaxed in a magnetic order of lower symmetry.", "hse06_gap_eV": 3.38, "r2scan_rvv10_gap_without_spin_orbit_coupling_eV": 1.89, "spin_orbit_coupling_included": false, "bare_ionisation_energy_eV": 6.34, "bare_electron_affinity_eV": 2.96}, "film": {"formula": "Co2FeAl", "space_group": "Fm-3m", "lattice_lengths_A": [5.644, 5.644, 5.644], "face": "(110)", "cells_in_the_ending": 1, "outer_planes_before_relaxing": "Co₂FeAl, Co₂FeAl at 2.0 Å", "on_the_relaxed_bare_face": "each element's outermost atom lies at a depth of 0.0 Å for Al, 0.1 Å for Co and 0.1 Å for Fe", "note": "The lattice lengths are the unstrained crystal's, and the bare levels the strained film's.", "bare_work_function_eV": 4.86}, "fit": "2 cells of Co₂FeAl(110) on 1 of BiFeO₃(11-20), with [001] along [1-10-1], in 44.0 Å² and 118 atoms; the film is strained by −0.8% and −1.5% in the plane and +1.3% along its normal", "values": {"electron_barrier_eV": 1.15, "hole_barrier_eV": 2.23, "work_of_separation_J_per_m2": 2.2, "shortest_distance_across_A": 1.86, "interface_dipole_eV": 0.75}, "standard_errors": {"work_of_separation_J_per_m2": 0.07, "electron_barrier_eV": 0.02, "hole_barrier_eV": 0.02, "interface_dipole_eV": 0.51, "shortest_distance_across_A": 0.04}, "definitions": {"electron_barrier_eV": "The substrate's conduction edge less the Fermi level.", "hole_barrier_eV": "The Fermi level less the substrate's valence edge.", "work_of_separation_J_per_m2": "The energy to part the interface into two relaxed slabs, with the film still strained.", "shortest_distance_across_A": "The shortest distance between an atom of the substrate and one of the film.", "interface_dipole_eV": "How far joining raises the film's levels against the substrate's, from where a common vacuum level puts them.", "standard_errors": "Rough allowances for tied endings, a field in a slab, charge in r²SCAN's bands or a semimetal's gap on the k-mesh. They aren't statistical, and leave out the method's own error."}, "search": ["the learned potential PET-MAD, with D3's dispersion, relaxed 30 placings of 3 pairs of endings, and has a work of separation of 1.96 J/m² for this one", "BiFeO₃ ends, before relaxing and in one cell of its face, in O, O at 0.4 Å, O at 1.3 Å, Bi₂Fe₂ at 1.7 Å (the cut goes through a plane of O₂, and leaves it partly filled, with O)", "Co₂FeAl ends, before relaxing and in one cell of its face, in Co₂FeAl, Co₂FeAl at 2.0 Å", "the potential has no spin, and was given Ga in place of Fe, Ni in place of Co and Cr in place of Fe", "in the search, ferromagnetic Co₂FeAl kept its bulk's structure throughout"], "other_endings": ["in the same DFT with BiFeO₃ ending in O, O at 0.4 Å, O at 1.1 Å, Bi₂Fe₂ at 1.5 Å (the cut goes through a plane of O₃, and leaves it partly filled, with O), which ranks 0.25 J/m² behind: electron barrier 1.19 eV, hole barrier 2.19 eV, dipole −0.26 eV and work of separation 2.06 J/m², with a bare ionisation energy of 7.32 eV for BiFeO₃ and Al–O nearest across (its joined cell's furthest atom, of O, moved 1.45 Å; less sure, for a rearranged joined cell and the start of a reaction or of mixing)", "in the same DFT with BiFeO₃ ending in O₂, O at 0.9 Å, Bi₂Fe₂ at 1.3 Å, O at 1.7 Å (the cut goes through a plane of O₃, and leaves it partly filled, with O₂), which ranks 0.45 J/m² behind: electron barrier 1.03 eV, hole barrier 2.35 eV, dipole +0.01 eV and work of separation 1.79 J/m², with a bare ionisation energy of 7.20 eV for BiFeO₃ and Al–O nearest across (its joined cell's furthest atom, of O, moved 1.98 Å; less sure, for a rearranged joined cell and the start of a reaction or of mixing)", "another pair of endings ties with the first, in this ranking or in the potential's alone, so its values could have come first"], "bonding": "shortest distance across 1.86 Å (Al–O, the film's atom first); contacts within 1.17 times their covalent radii and 0.7 Å of both atoms' shortest: Al–O 4.5 per nm² at 1.86 Å, Fe–O 4.5 per nm² at 1.99–2.05 Å, Co–O 4.5 per nm² at 2.06–2.13 Å, Co–Bi 4.5 per nm² at 2.46–2.65 Å", "magnetism": ["bulk BiFeO₃ is antiferromagnetic, with 4.0 µB on Fe, which came lowest from 6 collinear starts in VASP's r²SCAN before it was relaxed, by 89 meV for each magnetic atom; longer and non-collinear orders weren't tried, and the real crystal's may differ", "in our DFT code's spheres, which differ from VASP's, its magnetic atoms nearest the interface have 3.4 to 3.6 µB on Fe, against 3.5 to 3.6 µB on Fe at the bare face; inside the slab they have 3.7 µB on Fe", "BiFeO₃'s cells are counted as magnetic ones, and its slab's moments needn't cancel", "BiFeO₃'s edges leave out spin–orbit coupling", "with spins started as in the bulk, the joined cell has 62.1 µB, and its parts 64.1"], "moments_of_the_structures_atoms_bohr_magnetons": [0.14, -0.21, -0.03, 0.0, -0.0, 3.59, -3.48, 0.12, 0.01, 0.09, -0.07, -0.08, -0.06, 0.0, 0.0, 3.72, -3.72, 0.06, 0.08, 0.07, -0.09, -0.07, -0.06, 0.0, 0.0, 3.72, -3.74, 0.06, 0.06, 0.07, -0.06, -0.07, -0.06, -0.0, 0.0, 3.74, -3.74, 0.06, 0.07, 0.07, -0.06, -0.06, -0.06, 0.0, 0.0, 3.73, -3.73, 0.06, 0.04, 0.09, -0.05, -0.09, -0.03, -0.0, 0.0, 3.69, -3.69, 0.05, 0.07, -0.07, -0.11, -0.07, -0.0, -0.02, -0.03, 3.55, -3.45, 0.12, 0.02, -0.03, 1.57, 1.57, 3.05, -0.1, 1.38, 1.38, 2.91, -0.08, 1.3, 1.29, 2.92, -0.08, 1.26, 1.29, 2.93, -0.08, 1.39, 1.33, 2.87, -0.08, 1.0, 1.66, 2.88, -0.02, 1.56, 1.57, 3.05, -0.1, 1.38, 1.37, 2.91, -0.08, 1.3, 1.29, 2.92, -0.08, 1.25, 1.29, 2.91, -0.08, 1.33, 1.29, 2.85, -0.08, 1.09, 1.48, 2.8, -0.02], "structure": {"cell_A": [[5.586, 0.0, 0.0], [0.056, 7.88, 0.0], [0.0, 0.0, 44.8]], "symbols": "O O O Bi Bi Fe Fe O O O O O O Bi Bi Fe Fe O O O O O O Bi Bi Fe Fe O O O O O O Bi Bi Fe Fe O O O O O O Bi Bi Fe Fe O O O O O O Bi Bi Fe Fe O O O O O O Bi Bi Fe Fe O O O Co Co Fe Al Co Co Fe Al Co Co Fe Al Co Co Fe Al Co Co Fe Al Co Co Fe Al Co Co Fe Al Co Co Fe Al Co Co Fe Al Co Co Fe Al Co Co Fe Al Co Co Fe Al", "substrate_atoms": 70, "positions_from_the_learned_potential_A": [[4.06, 2.03, 7.18], [4.91, 6.39, 7.02], [0.68, 3.94, 7.66], [2.9, 3.82, 8.13], [3.66, 0.0, 7.9], [0.04, 2.31, 8.33], [0.36, 5.73, 8.33], [0.05, 0.49, 8.67], [2.01, 5.81, 9.26], [4.42, 2.89, 9.66], [1.8, 2.57, 9.55], [4.82, 5.99, 9.88], [3.38, 0.29, 10.56], [5.58, 0.07, 11.0], [5.56, 4.09, 11.13], [3.05, 6.15, 10.89], [3.07, 2.18, 10.96], [3.35, 4.31, 11.46], [4.87, 2.12, 12.14], [1.76, 6.57, 12.26], [4.55, 6.59, 12.48], [2.11, 2.11, 12.63], [0.61, 4.24, 13.37], [2.86, 3.97, 13.75], [2.83, 0.03, 13.75], [0.33, 2.19, 13.75], [0.36, 6.13, 13.75], [0.58, 0.3, 14.14], [2.14, 6.05, 14.88], [4.52, 2.65, 15.02], [1.73, 2.65, 15.26], [4.93, 6.05, 15.41], [3.37, 0.3, 16.15], [0.04, 0.03, 16.53], [0.07, 3.97, 16.53], [3.15, 6.13, 16.53], [3.13, 2.19, 16.53], [3.4, 4.24, 16.92], [4.9, 2.11, 17.66], [1.76, 6.59, 17.8], [4.55, 6.59, 18.04], [2.11, 2.11, 18.19], [0.61, 4.24, 18.93], [2.86, 3.97, 19.31], [2.83, 0.03, 19.31], [0.33, 2.19, 19.31], [0.36, 6.13, 19.31], [0.58, 0.3, 19.7], [2.14, 6.05, 20.44], [4.55, 2.59, 20.56], [1.72, 2.59, 20.81], [4.91, 6.05, 20.92], [3.41, 0.27, 21.76], [0.03, 0.08, 21.98], [5.59, 3.98, 21.9], [3.14, 6.12, 22.14], [3.08, 2.22, 22.14], [3.41, 4.22, 22.29], [4.91, 2.09, 23.1], [1.87, 6.54, 23.6], [4.62, 6.56, 23.57], [2.05, 1.91, 23.71], [0.7, 4.12, 24.73], [3.04, 4.04, 25.25], [3.05, 0.27, 25.03], [0.36, 2.28, 24.67], [0.43, 5.91, 24.57], [1.26, 1.27, 26.02], [4.38, 2.11, 25.76], [0.31, 6.42, 26.36], [0.33, 2.06, 37.78], [3.12, 2.06, 37.78], [4.53, 4.03, 37.78], [1.74, 4.03, 37.78], [3.13, 4.03, 35.76], [0.34, 4.03, 35.76], [1.72, 2.06, 35.76], [4.52, 2.06, 35.76], [0.33, 2.06, 33.74], [3.12, 2.06, 33.74], [4.53, 4.03, 33.74], [1.74, 4.03, 33.74], [3.13, 4.03, 31.72], [0.34, 4.03, 31.72], [1.72, 2.06, 31.72], [4.52, 2.06, 31.72], [0.33, 2.06, 29.7], [3.12, 2.06, 29.7], [4.53, 4.03, 29.7], [1.74, 4.03, 29.7], [3.13, 4.03, 27.68], [0.34, 4.03, 27.68], [1.72, 2.06, 27.68], [4.52, 2.06, 27.68], [0.36, 6.0, 37.78], [3.15, 6.0, 37.78], [4.5, 0.09, 37.78], [1.71, 0.09, 37.78], [3.11, 0.09, 35.76], [0.31, 0.09, 35.76], [1.75, 6.0, 35.76], [4.55, 6.0, 35.76], [0.36, 6.0, 33.74], [3.15, 6.0, 33.74], [4.5, 0.09, 33.74], [1.71, 0.09, 33.74], [3.11, 0.09, 31.72], [0.31, 0.09, 31.72], [1.75, 6.0, 31.72], [4.55, 6.0, 31.72], [0.36, 6.0, 29.7], [3.15, 6.0, 29.7], [4.5, 0.09, 29.7], [1.71, 0.09, 29.7], [3.11, 0.09, 27.68], [0.31, 0.09, 27.68], [1.75, 6.0, 27.68], [4.55, 6.0, 27.68]], "relaxed_positions_A": [[4.06, 2.03, 7.18], [4.91, 6.39, 7.02], [0.68, 3.94, 7.66], [2.9, 3.82, 8.13], [3.66, 0.0, 7.9], [0.04, 2.31, 8.33], [0.36, 5.73, 8.33], [0.05, 0.49, 8.67], [2.01, 5.81, 9.26], [4.42, 2.89, 9.66], [1.8, 2.57, 9.55], [4.82, 5.99, 9.88], [3.38, 0.29, 10.56], [5.58, 0.07, 11.0], [5.56, 4.09, 11.13], [3.05, 6.15, 10.89], [3.07, 2.18, 10.96], [3.35, 4.31, 11.46], [4.87, 2.12, 12.14], [1.76, 6.57, 12.26], [4.55, 6.59, 12.48], [2.11, 2.11, 12.63], [0.61, 4.24, 13.37], [2.86, 3.97, 13.75], [2.83, 0.03, 13.75], [0.33, 2.19, 13.75], [0.36, 6.13, 13.75], [0.58, 0.3, 14.14], [2.14, 6.05, 14.88], [4.52, 2.65, 15.02], [1.73, 2.65, 15.26], [4.93, 6.05, 15.41], [3.37, 0.3, 16.15], [0.04, 0.03, 16.53], [0.07, 3.97, 16.53], [3.15, 6.13, 16.53], [3.13, 2.19, 16.53], [3.4, 4.24, 16.92], [4.9, 2.11, 17.66], [1.76, 6.59, 17.8], [4.55, 6.59, 18.04], [2.11, 2.11, 18.19], [0.61, 4.24, 18.93], [2.86, 3.97, 19.31], [2.83, 0.03, 19.31], [0.33, 2.19, 19.31], [0.36, 6.13, 19.31], [0.58, 0.3, 19.7], [2.14, 6.05, 20.44], [4.53, 2.68, 20.54], [1.72, 2.65, 20.83], [4.9, 6.01, 20.93], [3.4, 0.29, 21.69], [-0.02, 0.04, 22.02], [5.57, 4.0, 21.93], [3.09, 6.13, 22.2], [3.06, 2.23, 22.19], [3.4, 4.24, 22.38], [4.93, 2.05, 23.06], [1.81, 6.49, 23.61], [4.59, 6.61, 23.6], [2.08, 1.96, 23.81], [0.6, 4.09, 24.86], [3.07, 4.03, 25.39], [3.0, 0.27, 25.26], [0.38, 2.25, 24.65], [0.38, 5.92, 24.63], [1.07, 1.09, 26.06], [4.31, 2.12, 25.71], [0.27, 6.23, 26.53], [0.3, 2.07, 37.8], [3.09, 2.07, 37.8], [4.5, 4.04, 37.8], [1.71, 4.04, 37.8], [3.11, 4.04, 35.78], [0.31, 4.04, 35.78], [1.7, 2.07, 35.78], [4.49, 2.07, 35.78], [0.3, 2.07, 33.76], [3.09, 2.07, 33.76], [4.5, 4.04, 33.76], [1.71, 4.04, 33.76], [3.11, 4.04, 31.75], [0.31, 4.04, 31.76], [1.69, 2.07, 31.74], [4.49, 2.07, 31.74], [0.27, 2.08, 29.67], [3.09, 2.08, 29.73], [4.52, 4.04, 29.72], [1.68, 4.04, 29.78], [3.05, 4.07, 27.85], [0.33, 4.08, 27.71], [1.74, 2.05, 27.74], [4.4, 2.07, 27.57], [0.33, 6.01, 37.8], [3.12, 6.01, 37.8], [4.48, 0.1, 37.8], [1.68, 0.1, 37.8], [3.08, 0.1, 35.78], [0.29, 0.1, 35.78], [1.72, 6.01, 35.78], [4.52, 6.01, 35.78], [0.33, 6.01, 33.76], [3.12, 6.01, 33.76], [4.48, 0.1, 33.76], [1.68, 0.1, 33.76], [3.09, 0.1, 31.76], [0.28, 0.1, 31.77], [1.72, 6.01, 31.77], [4.52, 6.01, 31.76], [0.32, 6.01, 29.75], [3.11, 6.01, 29.78], [4.5, 0.11, 29.73], [1.65, 0.11, 29.8], [3.06, 0.08, 27.91], [0.34, 0.11, 27.72], [1.8, 6.04, 27.79], [4.44, 6.04, 27.71]], "largest_force_eV_per_A": 0.077}, "notes_on_the_results": {"warnings": ["BiFeO₃'s bare levels, and so the dipole, are those of its partly filled plane, and may be far from a real surface's. So may the line-up, where the crystals hardly bond.", "The joined cell has rearranged, moving an atom of O in BiFeO₃ by 1.2 Å, and another search could end elsewhere.", "Alone, the slab of BiFeO₃ has rearranged, moving an atom of O by 2.6 Å. Its bare levels are that slab's, and the work is measured against it."]}, "run_times": ["structure search with the learned potential PET-MAD and D3 (118 atoms): 461 s on 16 vCPUs (AMD EPYC).", "r²SCAN+rVV10 potentials and edges of a bulk crystal in our DFT code (10 atoms): 40 s on 16 vCPUs (AMD EPYC).", "HSE06 band edges of a bulk crystal in our DFT code (10 atoms): 28 s on 16 vCPUs (AMD EPYC).", "r²SCAN+rVV10 relaxation of a slab in our DFT code, 8 runs (48 to 118 atoms): 142 to 2,655 s each on 16 vCPUs (AMD EPYC, Intel Xeon).", "r²SCAN+rVV10 single point of a slab in our DFT code, 3 runs (118 atoms): 323 to 355 s each on 60 vCPUs (AMD EPYC, Intel Xeon).", "r²SCAN+rVV10 single point of a slab in our DFT code, 4 runs (48 to 70 atoms): 116 to 270 s each on 16 vCPUs (AMD EPYC, Intel Xeon)."]}